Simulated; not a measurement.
{"formula": "LiTaO2F2", "space_group": "P2_1/c", "property": "effective masses", "method": {"name": "r²SCAN without spin–orbit coupling or phonons, as the bare bands' conductivity masses, averaged over each edge's carriers at 300 K", "program": "The DFT code and BoltzTraP2 26.3.1"}, "notes": ["A carrier's mass is the harmonic mean over directions.", "The distance to the next band is the least at one k-point, among the states within 0.1 eV of the edge.", "Spin–orbit coupling on its heavy atoms can change the masses markedly.", "Coordinates of k are in the reciprocal axes of the conventional cell.", "The remaining notes are on the crystal's structure and ground state.", "In a wide-gap oxide of Ti, V, Nb, Ta, Mo or W, the gap in r²SCAN is typically 0 to 15% below the measured edge of absorption, by our tests."], "caution": "Some of these results are doubtful; see the notes after them.", "structure": {"cell": {"a": 7.539, "b": 5.056, "c": 7.286, "beta": 102.2}, "sites": [["Li", "4e", 0.146, 0.2302, 0.3408], ["Ta", "4e", 0.3308, 0.7366, 0.1774], ["O", "4e", 0.3004, 0.6131, 0.9294], ["O", "4e", 0.4465, 0.0739, 0.8001], ["F", "4e", 0.0906, 0.5693, 0.1923], ["F", "4e", 0.1889, 0.0634, 0.0844]], "relaxed_in": "r²SCAN", "starting_structure": "a guess, made by putting other elements into another crystal's structure, and relaxing or resizing it with learned potentials"}, "values": {"electron_mass_mₑ": 6.2, "electron_masses_by_direction_mₑ": {"along b": 3.6, "along c": 5.7, "normal to the bc plane": 30}, "electron_density_of_states_mass_mₑ": 7.3, "effective_density_of_conduction_states_at_300_K_per_cm3": 4.9e+20, "conduction_bottom_at": "zone-boundary point k = (0.5, 0, 0)", "distance_to_the_next_conduction_band_eV": 0.0, "hole_mass_mₑ": 7.0, "hole_masses_by_direction_mₑ": {"at 2° from c": 3.4, "along b": 9.0, "at 2° from the normal to the bc plane": 35}, "hole_density_of_states_mass_mₑ": 12, "effective_density_of_valence_states_at_300_K_per_cm3": 1e+21, "valence_top_at": "near k = (0.17, 0, −0.44)", "distance_to_the_next_valence_band_eV": 0.0}, "ground_state": {"method": "r²SCAN", "program": "dft", "energy_above_hull_meV_per_atom": 7, "magnetic_order": "none"}, "notes_on_the_results": {"on_the_method": {"known_error": "We have no test on bands as narrow as its electrons' and holes', whose masses depend strongly on the functional, and whose real carriers often hop as small polarons."}}, "run_times": {"this_property": ["r²SCAN single point with band energies, 5 runs (24 atoms, 36 k-points): from 15 s (bands at 65 k-points) to 35 s (bands at 320 k-points) on 16 vCPUs (Intel Xeon), summing to 2.0 min.", "r²SCAN single point with band energies (24 atoms, 36 k-points, bands at 2 k-points): 15 s on 4 vCPUs (Intel Xeon).", "BoltzTraP2, band interpolation and Boltzmann transport (24 atoms, 10 bands, 590 irreducible k-points): 7 s on 4 vCPUs (AMD EPYC).", "Together these used 33 vCPU-minutes."]}}